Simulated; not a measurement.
{"property": "segregation of a dopant, solute or vacancy to a planar fault", "host": "GaSb", "host_structure": "zinc-blende", "fault": "antiphase boundary on (1 1 0)", "guest": "Si on a site of Ga, at a charge of +1", "series": ["Guests on sites of Ga at the antiphase boundary on (1 1 0) in zinc-blende GaSb"], "definition": "A segregation energy is that of the cell with the guest at a site, less that with it at the reference, 7.6 Å from the fault's middle. A negative one means that the fault binds the guest. The two elements change places across the boundary, so that as built like atoms bond, as many of each. The cell has a uniform background of opposite charge, and no free carriers. The record is for this charge alone, which needn't be the stable one.", "method": "r²SCAN in VASP 6.6.1, with plane waves and PAW, in a fixed periodic cell of 128 sites, in which the faults lie 17 Å apart and the guest 10.6 Å from its images. The learned potential PET-MAD, which knows no charge, relaxed 16 starts, with the guest or its neighbours pushed off each site. r²SCAN relaxed every atom, from each ideal site, shaken and without symmetry. It took the PAW files Sb_GW, Ga and Si, and our own optimiser moved the atoms. Any Bader charges are critic2's, on VASP's grid, and any moments are within the PAW spheres. The plane waves had a cutoff of 350 eV, with Gaussian smearing of 0.01 eV, and energies are taken to zero width. The k-mesh was 2×2×1, shifted off Γ. Each final structure was run with and without spin, unless it had closed shells and a gap of over 0.4 eV, and the lower state kept. HSE06 and PBEsol repeated the main sites as single points on r²SCAN's structures, at 350 and 350 eV. The structures were scaled by 0.999 for PBEsol, which brings the pure host to that functional's own volume. HSE06 began from r²SCAN's spin, at the one k-point (¼, ¼, ¼) and with a coarser grid for the orbitals, and its energies add r²SCAN's change from those to its own mesh and grid. There is no spin–orbit coupling, and no vibration or temperature. Neighbours are listed out to 3.24 Å, or to 1.22 times the nearest one's distance if that is more. The clean fault's and the perfect crystal's values are from smaller cells, with their own meshes and cutoffs. VASP's warning BRMIX is harmless where it comes from starting a charged cell with neutral atoms' densities.", "known_errors": "No segregation energy has been checked against a measurement. Wider or longer cells moved ten guests' energies by 0.003 eV (3%) on average, and at most by 0.019. A search with about three times the starts, and harder shakes, changed one of 32 cases drawn at random by over 0.01 eV: an interstitial H, by 0.08. None of those guests had a lone pair. Any checks and tests that are quoted were made in another program, our DFT code, on like cells. On 33 cases in semiconductors, the two programs' segregation energies differed on average by 0.005 eV (2%) in r²SCAN and 0.004 (2%) in HSE06, and at most by 0.04 of 1.5 eV.", "segregation_energy_on_the_site_nearest_the_fault's_middle_eV": {"r2SCAN": -0.205, "HSE06": -0.213, "PBEsol": -0.173}, "agreement": "The methods agree on the sign. They span 0.04, or 20% of their mean size.", "sites": [{"height_ang": -0.99, "segregation_energy_eV": {"r2SCAN": -0.205, "HSE06": -0.213, "PBEsol": -0.173}, "r2SCAN": {"without_the_guest": {"neighbours_ang": "1 Ga at 2.433, 3 Sb at 2.671"}, "neighbours_ang": "1 Ga at 2.458, 1 Sb at 2.626, 2 Sb at 2.636", "move_off_the_site_ang": 0.04, "bader_charge_e": 0.1, "gap_on_a_mesh_that_misses_the_band_edges_eV": 1.01}}, {"height_ang": -3.27, "segregation_energy_eV": {"r2SCAN": 0.017, "HSE06": 0.019, "PBEsol": 0.017}, "r2SCAN": {"without_the_guest": {"neighbours_ang": "2 Sb at 2.652, 1 Sb at 2.658, 1 Sb at 2.670"}, "neighbours_ang": "3 Sb at 2.625, 1 Sb at 2.633", "move_off_the_site_ang": 0.02, "bader_charge_e": 0.2, "gap_on_a_mesh_that_misses_the_band_edges_eV": 0.94}}, {"height_ang": -5.43, "segregation_energy_eV": {"r2SCAN": -0.011}, "r2SCAN": {"without_the_guest": {"neighbours_ang": "4 Sb at 2.655"}, "neighbours_ang": "2 Sb at 2.622, 2 Sb at 2.627", "move_off_the_site_ang": 0.01, "bader_charge_e": 0.2, "gap_on_a_mesh_that_misses_the_band_edges_eV": 1.01}}, {"height_ang": -7.59, "role": "the reference", "stands_at_eV": 0.0, "r2SCAN": {"without_the_guest": {"neighbours_ang": "4 Sb at 2.656"}, "neighbours_ang": "2 Sb at 2.623, 2 Sb at 2.628", "move_off_the_site_ang": 0.01, "bader_charge_e": 0.2, "gap_on_a_mesh_that_misses_the_band_edges_eV": 1.04}}], "clean_fault_r2SCAN": {"energy_mJ_per_m2": 201, "expansion_along_the_normal_ang": 0.016, "volume_for_each_site_ang3": 28.86}, "perfect_crystal_r2SCAN": {"space_group": "F-43m (216)", "unstrained_cell_to_which_the_indices_refer": {"a_ang": 6.133, "b_ang": 6.133, "c_ang": 6.133, "alpha": 90.0, "beta": 90.0, "gamma": 90.0}, "bulk_modulus_at_fixed_shape_and_sites_GPa": 54, "unstrained_gap_on_its_own_denser_mesh_eV": 0.44}, "structures_r2SCAN": {"about": "The atoms are those nearest the guest, in Å from it, with z along the fault's normal.", "cell_ang": [[8.673, -6.133, 0.0], [8.673, 6.133, 0.0], [0.0, 0.0, 34.724]], "at_a_height_of_-0.99_ang": ["Si 0.000 0.000 0.000", "Ga 0.001 -1.429 1.999", "Sb 0.000 -1.425 -2.205", "Sb -2.155 1.511 -0.149", "Sb 2.156 1.511 -0.148", "Sb 0.001 -0.021 4.261", "Sb -2.166 -2.988 2.177", "Sb 2.167 -2.989 2.177", "Ga -2.193 -2.970 -2.234", "Ga 2.193 -2.970 -2.235", "Ga -4.343 -0.071 0.041", "Ga 4.344 -0.071 0.041", "Sb 2.149 3.117 2.202", "Sb -2.148 3.117 2.202", "Ga 0.000 0.101 -4.415", "Ga 2.136 3.158 -2.284", "Ga -2.136 3.159 -2.285"], "at_the_reference": ["Si 0.000 0.000 0.000", "Sb -0.001 -1.509 2.145", "Sb 0.000 -1.509 -2.145", "Sb -2.145 1.517 -0.002", "Sb 2.145 1.518 -0.003", "Ga -2.138 3.057 2.195", "Ga 2.139 3.057 2.195", "Ga -2.139 3.060 -2.196", "Ga 0.000 0.054 4.333", "Ga 2.139 3.060 -2.198", "Ga 4.336 -0.036 0.002", "Ga -4.337 -0.037 0.002", "Ga -2.189 -3.066 2.153", "Ga 2.188 -3.065 2.152", "Ga 2.189 -3.064 -2.156", "Ga -2.189 -3.065 -2.155", "Ga -0.001 0.033 -4.345"]}, "run_times": ["r²SCAN relaxation of the perfect crystal, in VASP (2 atoms): 129 s on 16 vCPUs (AMD EPYC).", "a search of a boundary's structures on the learned potential PET-MAD (32 atoms): 47 s on 16 vCPUs (AMD EPYC).", "r²SCAN relaxation of a fault, with single points of it and of the perfect crystal, in VASP (32 atoms): 2,581 s on 32 vCPUs (AMD EPYC).", "a search of a guest's sites and forms on the learned potential PET-MAD (128 atoms): 46 s on 16 vCPUs (Intel Xeon).", "r²SCAN runs of the wide cell without a guest, in VASP, 2 runs (128 atoms): 591 to 2,312 s each on 32 vCPUs (AMD EPYC).", "r²SCAN relaxation and single point of a guest at one site, in VASP, 4 runs (128 atoms): 1,201 to 1,790 s each on 32 vCPUs (AMD EPYC).", "HSE06 single points on r²SCAN's structures, in VASP, 3 runs (128 atoms): 906 to 1,610 s each on 32 vCPUs (AMD EPYC, Intel Xeon).", "PBEsol search for the perfect crystal's volume, in VASP (2 atoms): 32 s on 16 vCPUs (AMD EPYC).", "PBEsol single points on r²SCAN's structures, in VASP, 3 runs (128 atoms): 177 to 186 s each on 32 vCPUs (AMD EPYC)."]}